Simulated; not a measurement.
{"formula": "Ta3Mo2Ir", "space_group": "Cmmm", "property": "Bader charges", "method": {"name": "r²SCAN, with Bader's analysis of the density", "program": "our DFT code", "known_error": "In our tests on over 100 crystals, our DFT code's and VASP's mean charges of an element differed by 0.01 e in the median, and by about 0.3 e at most, in perchlorates, where our DFT code's match a calculation with all the electrons."}, "notes": ["Sites are numbered by element in the order of the structure's list, and are given only where an element's atoms differ by 0.05 e or more.", "A Bader charge is not an oxidation state: in a salt it's usually smaller, and in an alloy it also counts how the atoms share the space.", "Our own script averages the atoms' charges, and gives any maximum of the density on a bond between two like atoms of a non-metal or metalloid to those atoms.", "Electrons between the atoms, as in an electride, count as an atom's unless the density has a maximum there.", "The values leave out spin–orbit coupling."], "values": {"mean_charges_e": {"Ta": 0.93, "Mo": -0.5, "Ir": -1.79}, "charges_of_unlike_sites_e": {"Ta1": 1.08, "Ta2": 0.86}, "mean_basin_volumes_Å3": {"Ta": 14.3, "Mo": 17.2, "Ir": 21.2}}, "structure": {"cell": {"a": 4.512, "b": 13.505, "c": 3.232}, "sites": [["Ta", "2a", 0, 0, 0], ["Ta", "4i", 0, 0.3311, 0], ["Mo", "4j", 0, 0.1639, 0.5], ["Ir", "2c", 0.5, 0, 0.5]], "relaxed_in": "r²SCAN", "starting_structure": "a guess, made by putting other elements into another crystal's structure, and relaxing or resizing it with learned potentials"}, "ground_state": {"method": "r²SCAN", "program": "our DFT code", "energy_above_hull_meV_per_atom": 0, "magnetic_order": "none"}, "run_times": {"this_property": ["Our DFT code, r²SCAN single point with Bader charges (6 atoms, 864 k-points): 38 s on 4 vCPUs (AMD EPYC)."]}}